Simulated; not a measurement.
{"formula": "Zr3Ir2Zn3", "space_group": "P-62m", "property": "plasma frequency and Fermi velocity", "method": {"name": "r²SCAN", "program": "The DFT code and BoltzTraP2 26.3.1", "known_error": "In our tests on 28 metals, its plasma frequencies missed the measured ones by 13% in the median and were mostly too high, most of all in the magnets Fe and FeSn, at 1.7 and 2.6 times the measured."}, "notes": ["BoltzTraP2 interpolated the bands from 800 irreducible k-points. The sums over the Fermi surface are at 300 K, without spin–orbit coupling. The plasma frequency is Drude's, unscreened. All electrons are taken to have one mean free path λ, which isn't calculated. Correlations that make electrons heavier are left out."], "values": {"plasma_frequency_eV": 3.97, "rms_fermi_velocity_1e5_m_per_s": 4.49, "resistivity_times_mean_free_path_1e-16_ohm_m2": 15.1, "lowest_plasma_frequency_eV": 3.03, "highest_plasma_frequency_eV": 5.37, "resistivity_times_mean_free_path_along_best_axis_1e-16_ohm_m2": 9.07, "resistivity_times_mean_free_path_along_worst_axis_1e-16_ohm_m2": 22.5}, "structure": {"cell": {"a": 7.052, "c": 3.378}, "sites": [["Zr", "3f", 0.4154, 0, 0], ["Ir", "2d", "1/3", "2/3", 0.5], ["Zn", "3g", 0.7758, 0, 0.5]], "relaxed_in": "r²SCAN", "starting_structure": "a guess, made by putting other elements into a known structure and scaling its cell"}, "ground_state": {"method": "r²SCAN", "program": "dft", "energy_above_hull_meV_per_atom": 113, "magnetic_order": "none"}, "notes_on_the_results": {"notes": ["The plasma frequency is 3.03 eV in the ab plane and 5.37 along c, with a root mean square of 3.97. On their own k-mesh, these sums have 0.54 states per eV and atom at the Fermi level.", "The resistivity times λ is 22.5 × 10⁻¹⁶ Ω m² in the ab plane and 9.07 along c, with a harmonic mean of 15.1."]}, "run_times": {"this_property": ["r²SCAN single point with band energies, 2 runs (8 atoms, 432 k-points): 28 s (bands at 64 k-points) and 37 s (bands at 140 k-points) on 4 vCPUs (Intel Xeon).", "r²SCAN single point with band energies, 5 runs (8 atoms, 432 k-points): from 14 s (bands at 320 k-points) to 31 s (bands at 800 k-points) on 16 vCPUs (Intel Xeon), summing to 1.8 min.", "BoltzTraP2, band interpolation and Boltzmann transport, 4 runs (8 atoms, 6 bands): from 3 s (64 irreducible k-points) to 9 s (800 irreducible k-points) on 4 vCPUs (AMD EPYC), summing to 20 s.", "Together these used 34 vCPU-minutes."]}}